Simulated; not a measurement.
{"formula": "LiRa2IO6", "space_group": "Fm-3m", "property": "effective masses", "method": {"name": "r²SCAN without spin–orbit coupling or phonons, as the bare bands' conductivity masses, averaged over each edge's carriers at 300 K", "program": "The DFT code and BoltzTraP2 26.3.1"}, "notes": ["The distance to the next band is the least at one k-point, among the states within 0.1 eV of the edge.", "The remaining notes are on the crystal's structure and ground state.", "Nearly all the compounds of Ra from which the hull is built are copies of like elements' compounds, so a missing competing phase is likelier than usual.", "The gap in r²SCAN is typically 20 to 30% too narrow, by our tests."], "caution": "Some of these results are doubtful; see the notes after them.", "values": {"electron_mass_mₑ": 0.57, "electron_density_of_states_mass_mₑ": 0.55, "effective_density_of_conduction_states_at_300_K_per_cm3": 1e+19, "conduction_bottom_at": "Γ", "distance_to_the_next_conduction_band_eV": 3.36, "hole_mass_mₑ": 3.1, "hole_density_of_states_mass_mₑ": 12, "effective_density_of_valence_states_at_300_K_per_cm3": 1.1e+21, "valence_top_at": "Γ", "distance_to_the_next_valence_band_eV": 0.0}, "structure": {"cell": {"a": 8.38}, "sites": [["Li", "4a", 0, 0, 0], ["Ra", "8c", 0.25, 0.25, 0.25], ["I", "4b", 0.5, 0.5, 0.5], ["O", "24e", 0.2737, 0, 0]], "relaxed_in": "r²SCAN", "starting_structure": "a guess, made by putting other elements into another crystal's structure, with its cell estimated from like compounds, by learned potentials and a fit to DFT's volumes"}, "ground_state": {"method": "r²SCAN", "program": "dft", "energy_above_hull_meV_per_atom": 0, "magnetic_order": "none"}, "notes_on_the_results": {"notes": ["Three bands meet at the valence top, to within 5 meV."], "on_the_method": {"known_error": "We have no test on bands as narrow as its holes', whose masses depend strongly on the functional, and whose real carriers often hop as small polarons, while in our tests the electrons' masses of 12 semiconductors were 8% off HSE06's."}}, "run_times": {"this_property": ["r²SCAN single point with band energies, 4 runs (10 atoms, 4×4×4 k-mesh): from 5 s (bands at 20 k-points) to 18 s (bands at 143 k-points) on 4 vCPUs (AMD EPYC), summing to 42 s.", "r²SCAN single point with band energies, 2 runs (10 atoms, 4×4×4 k-mesh, bands at 320 k-points): 10 to 15 s each on 16 vCPUs.", "BoltzTraP2, band interpolation and Boltzmann transport (10 atoms, 4 bands, 246 irreducible k-points): 5 s on 4 vCPUs (Intel Xeon).", "Together these used 9.8 vCPU-minutes."]}}